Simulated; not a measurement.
{"material": "Cmcm TiSi₂(021) on F-43m BN(110)", "family": "metals on semiconductors and insulators", "design": {"substrate": "BN F-43m", "film": "TiSi2 Cmcm", "fit": 1}, "method": "One abrupt interface between two stoichiometric slabs in vacuum, at 0 K, with the film strained to the substrate. Indices are on the axes of each space group's standard setting. Each crystal was relaxed beforehand in r²SCAN+rVV10 in VASP. The learned potential PET-MAD ranked its faces and endings, and with D3 chose the arrangement, and but for magnetic metals and some other magnets set the film's thinning and inner displacements and each slab's far face, which DFT holds as they are. r²SCAN+rVV10 in our DFT code (PAW, 480 eV, dipole correction) relaxed up to 6 Å on each side of the interface, and the same atoms of each slab alone, for up to three pairs of endings. The values are those of the pair with the highest work of separation less the cost of its two cuts, which is the potential's less what the bare slabs gain in DFT. Band edges are those of the unstrained bulk crystals in HSE06, plus any spin–orbit shift from r²SCAN in VASP, lined up by the atoms' potentials in each slab's middle, and followed to the interface along any field there.", "check_against_measurements": {"summary": "The barriers were compared with published measurements on 249 pairs, whatever face was measured and with a pair's two barriers related by its measured gap, and were 0.45 eV off for electrons and 0.53 for holes (root mean square), with the largest misses on wide gaps. Their differences between two substrates under one metal beat predicting none, though for electrons only narrowly without the gaps of over 5 eV, but those between two metals on one substrate didn't: they were 0.44 eV off against 0.38, though 70% of those measured at 0.2 eV or more had the right sign. The works were compared with those of 62 pairs, mostly from liquid drops on ceramics or glass and then raised by 28% (the median by which the solid metals' calculated surface energies exceed their liquids' measured surface tensions), and were 0.76 J/m² too high on average, most of all on nitrides, SiC and diamond, and their differences were worse than predicting none (1.04 against 0.54 J/m²). The dipole is unchecked. Where two metals' barriers were calculated to differ by 0.65 eV or more, the measured difference was typically a third of that, so a ranking of metals is the calculation's, and may not hold in real contacts. The 25 electron barriers that were calculated at 0.6 eV or less, with 1.5 eV or more for holes, were 0.5 eV too low on average. About a fifth of the library was added after this comparison: most of its magnets, ordered alloys and semimetals, every crystal of over 24 atoms, and those with Pr, Nd or a noble gas. Eleven electron barriers with those metals, seven of them Cr's, were then 0.77 eV off, or 0.43 without Cr on BN, which was 2.2 eV too low. Three more were stopped unfinished.", "properties": {"electron barrier": {"bar": "missed, with an error in a change of substrate of 0.63 eV, against a bar of 0.40 and 1.31 for predicting no change", "least_change_taken_as_resolved": "0.65 eV"}, "hole barrier": {"bar": "missed, with an error in a change of substrate of 0.80 eV, against a bar of 0.40 and 1.71 for predicting no change", "least_change_taken_as_resolved": "0.8 eV"}}, "failed": {"a barrier's change between two metals on one substrate": "an error of 0.44 eV, against a bar of 0.40 and 0.38 for predicting no change", "work of separation": "an error in a change of 1.04 J/m², against a bar of 0.45 and 0.54 for predicting no change"}}, "known_limit": "Against measurements of liquid metals on crystals with a gap, this method's works of separation did worse than predicting no change. They are those of ideal, clean faces, and can be many times the measured ones, above all on diamond, SiC and nitrides. Our DFT code often warns that a k-mesh, which is shifted off Γ, lacks the crystal's symmetry. For 107 bulk crystals with that warning, the HSE06 gaps were within 0.1 eV of VASP's. Its effect on the slabs is untested.", "warnings": ["Nothing tests how far the two crystals would react in time, or whether this interface could be grown. Other faces, endings or oxygen contents can give very different values."], "caution": "Some of these results are doubtful; see the notes after them.", "substrate": {"formula": "BN", "space_group": "F-43m", "lattice_lengths_A": [3.611, 3.611, 3.611], "face": "(110)", "cells_in_the_ending": 1, "outer_planes_before_relaxing": "BN, BN at 1.3 Å, BN at 2.6 Å", "on_the_relaxed_bare_face": "each element's outermost atom lies at a depth of 0.0 Å for N and 0.2 Å for B", "hse06_gap_eV": 5.79, "r2scan_rvv10_gap_without_spin_orbit_coupling_eV": 4.96, "spin_orbit_coupling_included": false, "bare_ionisation_energy_eV": 7.95, "bare_electron_affinity_eV": 2.16}, "film": {"formula": "TiSi2", "space_group": "Cmcm", "lattice_lengths_A": [3.522, 13.501, 3.563], "face": "(021)", "cells_in_the_ending": 1, "outer_planes_before_relaxing": "Si, Si at 0.4 Å, Ti₂ at 1.2 Å, Si at 1.9 Å", "on_the_relaxed_bare_face": "each element's outermost atom lies at a depth of 0.0 Å for Si and 1.0 Å for Ti", "note": "The lattice lengths are the unstrained crystal's, and the bare levels the strained film's.", "bare_work_function_eV": 4.95}, "fit": "2 cells of TiSi₂(021) on 6 of BN(110), with [100] along [001], in 55.3 Å² and 180 atoms; the film is strained by +2.5% and +0.3% in the plane and −0.7% along its normal", "values": {"electron_barrier_eV": 2.86, "hole_barrier_eV": 2.93, "work_of_separation_J_per_m2": 1.12, "shortest_distance_across_A": 1.78, "interface_dipole_eV": -0.07}, "standard_errors": {}, "definitions": {"electron_barrier_eV": "The substrate's conduction edge less the Fermi level.", "hole_barrier_eV": "The Fermi level less the substrate's valence edge.", "work_of_separation_J_per_m2": "The energy to part the interface into two relaxed slabs, with the film still strained.", "shortest_distance_across_A": "The shortest distance between an atom of the substrate and one of the film.", "interface_dipole_eV": "How far joining raises the film's levels against the substrate's, from where a common vacuum level puts them."}, "search": ["the learned potential PET-MAD, with D3's dispersion, relaxed 32 placings, and has a work of separation of 1.16 J/m² for this one", "BN ends, before relaxing and in one cell of its face, in BN, BN at 1.3 Å, BN at 2.6 Å", "TiSi₂ ends, before relaxing and in one cell of its face, in Si, Si at 0.4 Å, Ti₂ at 1.2 Å, Si at 1.9 Å"], "other_endings": [], "bonding": "shortest distance across 1.78 Å (Si–N, the film's atom first); contacts within 1.17 times their covalent radii and 0.7 Å of both atoms' shortest: Si–N 7.2 per nm² at 1.78–1.94 Å, Si–B 3.6 per nm² at 2.16–2.20 Å, Ti–N 3.6 per nm² at 2.25–2.61 Å, Ti–B 9.0 per nm² at 2.51–2.81 Å", "structure": {"cell_A": [[0.0, 3.611, 0.0], [-15.318, 0.0, 0.0], [0.0, 0.0, 40.32]], "symbols": "B N B N B N B N B N B N B N B N B N B N B N B N B N B N B N B N B N B N B N B N B N B N B N B N B N B N B N B N B N B N B N B N B N B N B N B N B N B N B N B N B N B N B N B N B N B N B N B N B N B N B N B N B N B N B N B N B N B N B N B N B N B N B N B N B N B N Si Si Ti Ti Si Si Si Si Ti Ti Si Si Si Si Ti Ti Si Si Si Si Ti Ti Si Si Si Si Ti Ti Si Si Si Si Ti Ti Si Si Si Si Ti Ti Si Si Si Si Ti Ti Si Si", "substrate_atoms": 132, "positions_from_the_learned_potential_A": [[-12.77, 3.42, 7.55], [-11.49, 2.76, 7.33], [-11.49, 1.8, 8.56], [-12.77, 0.92, 8.57], [-12.76, 3.61, 9.9], [-11.49, 2.71, 9.88], [-11.49, 1.81, 11.15], [-12.77, 0.9, 11.15], [-12.77, 3.61, 12.43], [-11.49, 2.71, 12.43], [-11.49, 1.81, 13.7], [-12.77, 0.9, 13.7], [-12.77, 0.0, 14.98], [-11.49, 2.71, 14.98], [-11.49, 1.81, 16.26], [-12.77, 0.9, 16.26], [-12.75, 0.01, 17.51], [-11.48, 2.71, 17.54], [-11.48, 1.83, 18.83], [-12.75, 0.94, 18.77], [-12.74, 0.03, 20.03], [-11.48, 2.77, 20.16], [-10.21, 3.42, 7.55], [-8.94, 2.76, 7.33], [-8.94, 1.8, 8.56], [-10.21, 0.92, 8.57], [-10.21, 3.61, 9.9], [-8.94, 2.71, 9.88], [-8.94, 1.81, 11.15], [-10.21, 0.9, 11.15], [-10.21, 3.61, 12.43], [-8.94, 2.71, 12.43], [-8.94, 1.81, 13.7], [-10.21, 0.9, 13.7], [-10.21, 0.0, 14.98], [-8.94, 2.71, 14.98], [-8.94, 1.81, 16.26], [-10.21, 0.9, 16.26], [-10.21, 3.61, 17.52], [-8.94, 2.69, 17.53], [-8.94, 1.77, 18.79], [-10.21, 0.9, 18.81], [-10.19, 3.56, 20.07], [-8.94, 2.62, 20.07], [-7.66, 3.42, 7.55], [-6.38, 2.76, 7.33], [-6.38, 1.8, 8.56], [-7.66, 0.92, 8.57], [-7.66, 3.61, 9.9], [-6.38, 2.71, 9.88], [-6.38, 1.81, 11.15], [-7.66, 0.9, 11.15], [-7.66, 3.61, 12.43], [-6.38, 2.71, 12.43], [-6.38, 1.81, 13.7], [-7.66, 0.9, 13.7], [-7.66, 0.0, 14.98], [-6.38, 2.71, 14.98], [-6.38, 1.81, 16.26], [-7.66, 0.9, 16.26], [-7.67, 3.59, 17.51], [-6.39, 2.7, 17.52], [-6.4, 1.77, 18.76], [-7.67, 0.86, 18.82], [-7.68, 3.48, 20.05], [-6.38, 2.64, 20.01], [-5.11, 3.42, 7.55], [-3.83, 2.76, 7.33], [-3.83, 1.8, 8.56], [-5.11, 0.92, 8.57], [-5.11, 3.61, 9.9], [-3.83, 2.71, 9.88], [-3.83, 1.81, 11.15], [-5.11, 0.9, 11.15], [-5.11, 3.61, 12.43], [-3.83, 2.71, 12.43], [-3.83, 1.81, 13.7], [-5.11, 0.9, 13.7], [-5.11, 0.0, 14.98], [-3.83, 2.71, 14.98], [-3.83, 1.81, 16.26], [-5.11, 0.9, 16.26], [-5.11, 3.61, 17.51], [-3.83, 2.72, 17.54], [-3.86, 1.82, 18.82], [-5.12, 0.92, 18.78], [-5.14, 3.6, 20.03], [-3.84, 2.8, 20.08], [-2.55, 3.42, 7.55], [-1.28, 2.76, 7.33], [-1.28, 1.8, 8.56], [-2.55, 0.92, 8.57], [-2.55, 3.61, 9.9], [-1.28, 2.71, 9.88], [-1.28, 1.81, 11.15], [-2.55, 0.9, 11.15], [-2.55, 3.61, 12.43], [-1.28, 2.71, 12.43], [-1.28, 1.81, 13.7], [-2.55, 0.9, 13.7], [-2.55, 0.0, 14.98], [-1.28, 2.71, 14.98], [-1.28, 1.81, 16.26], [-2.55, 0.9, 16.26], [-2.56, 0.0, 17.5], [-1.28, 2.72, 17.55], [-1.26, 1.82, 18.83], [-2.56, 0.96, 18.85], [-2.59, 3.51, 19.87], [-1.29, 2.82, 20.11], [-0.0, 3.42, 7.55], [-14.04, 2.76, 7.33], [-14.04, 1.8, 8.56], [-0.0, 0.92, 8.57], [-15.32, 3.61, 9.9], [-14.04, 2.71, 9.88], [-14.04, 1.81, 11.15], [-15.32, 0.9, 11.15], [0.0, 3.61, 12.43], [-14.04, 2.71, 12.43], [-14.04, 1.81, 13.7], [-15.32, 0.9, 13.7], [-15.32, 0.0, 14.98], [-14.04, 2.71, 14.98], [-14.04, 1.81, 16.26], [0.0, 0.9, 16.26], [-15.32, 0.01, 17.52], [-14.04, 2.73, 17.51], [-14.02, 1.83, 18.74], [-15.31, 0.95, 18.82], [-15.26, 0.04, 20.09], [-14.01, 2.74, 20.0], [-2.98, 2.9, 32.99], [-14.78, 2.9, 32.6], [-4.57, 1.09, 31.95], [-1.34, 1.09, 31.72], [-14.05, 1.09, 31.12], [-3.19, 2.9, 30.68], [-0.93, 2.9, 29.91], [-5.52, 1.1, 29.5], [-2.95, 1.09, 28.84], [-14.96, 1.09, 28.57], [-4.73, 2.9, 27.96], [-1.6, 2.9, 27.59], [-14.68, 2.9, 26.77], [-3.94, 1.1, 26.4], [-1.39, 1.05, 25.78], [-13.33, 1.06, 25.42], [-3.16, 2.88, 24.87], [-15.28, 2.78, 24.58], [-5.4, 1.17, 23.71], [-2.43, 1.06, 23.27], [-15.24, 0.91, 22.96], [-4.1, 2.99, 22.38], [-1.4, 2.73, 21.95], [-13.81, 1.52, 21.27], [-10.64, 1.1, 32.99], [-7.12, 1.1, 32.6], [-12.23, 2.9, 31.95], [-9.0, 2.9, 31.72], [-6.39, 2.9, 31.12], [-10.85, 1.09, 30.68], [-8.59, 1.09, 29.91], [-13.18, 2.9, 29.5], [-10.61, 2.9, 28.84], [-7.3, 2.9, 28.57], [-12.39, 1.1, 27.96], [-9.26, 1.1, 27.59], [-7.02, 1.09, 26.77], [-11.58, 2.9, 26.35], [-9.0, 2.94, 25.75], [-5.7, 2.93, 25.51], [-10.77, 1.12, 24.74], [-7.66, 1.23, 24.49], [-13.19, 2.77, 23.34], [-9.86, 2.92, 23.24], [-7.3, 3.17, 22.73], [-11.52, 1.0, 22.08], [-9.0, 1.36, 21.55], [-5.86, 1.41, 21.43]], "relaxed_positions_A": [[-12.77, 3.42, 7.55], [-11.49, 2.76, 7.33], [-11.49, 1.8, 8.56], [-12.77, 0.92, 8.57], [-12.76, 3.61, 9.9], [-11.49, 2.71, 9.88], [-11.49, 1.81, 11.15], [-12.77, 0.9, 11.15], [-12.77, 3.61, 12.43], [-11.49, 2.71, 12.43], [-11.49, 1.81, 13.7], [-12.77, 0.9, 13.7], [-12.77, 0.0, 14.98], [-11.49, 2.71, 14.98], [-11.49, 1.81, 16.26], [-12.77, 0.9, 16.26], [-12.74, 0.01, 17.52], [-11.48, 2.71, 17.53], [-11.48, 1.82, 18.85], [-12.75, 0.92, 18.77], [-12.73, 0.03, 20.05], [-11.48, 2.75, 20.13], [-10.21, 3.42, 7.55], [-8.94, 2.76, 7.33], [-8.94, 1.8, 8.56], [-10.21, 0.92, 8.57], [-10.21, 3.61, 9.9], [-8.94, 2.71, 9.88], [-8.94, 1.81, 11.15], [-10.21, 0.9, 11.15], [-10.21, 3.61, 12.43], [-8.94, 2.71, 12.43], [-8.94, 1.81, 13.7], [-10.21, 0.9, 13.7], [-10.21, 0.0, 14.98], [-8.94, 2.71, 14.98], [-8.94, 1.81, 16.26], [-10.21, 0.9, 16.26], [-10.21, 3.6, 17.54], [-8.94, 2.69, 17.53], [-8.94, 1.76, 18.8], [-10.21, 0.89, 18.82], [-10.2, 3.55, 20.09], [-8.94, 2.63, 20.07], [-7.66, 3.42, 7.55], [-6.38, 2.76, 7.33], [-6.38, 1.8, 8.56], [-7.66, 0.92, 8.57], [-7.66, 3.61, 9.9], [-6.38, 2.71, 9.88], [-6.38, 1.81, 11.15], [-7.66, 0.9, 11.15], [-7.66, 3.61, 12.43], [-6.38, 2.71, 12.43], [-6.38, 1.81, 13.7], [-7.66, 0.9, 13.7], [-7.66, 0.0, 14.98], [-6.38, 2.71, 14.98], [-6.38, 1.81, 16.26], [-7.66, 0.9, 16.26], [-7.67, 3.59, 17.53], [-6.38, 2.7, 17.51], [-6.4, 1.77, 18.76], [-7.66, 0.85, 18.82], [-7.67, 3.49, 20.1], [-6.37, 2.63, 20.01], [-5.11, 3.42, 7.55], [-3.83, 2.76, 7.33], [-3.83, 1.8, 8.56], [-5.11, 0.92, 8.57], [-5.11, 3.61, 9.9], [-3.83, 2.71, 9.88], [-3.83, 1.81, 11.15], [-5.11, 0.9, 11.15], [-5.11, 3.61, 12.43], [-3.83, 2.71, 12.43], [-3.83, 1.81, 13.7], [-5.11, 0.9, 13.7], [-5.11, 0.0, 14.98], [-3.83, 2.71, 14.98], [-3.83, 1.81, 16.26], [-5.11, 0.9, 16.26], [-5.1, 3.6, 17.52], [-3.83, 2.71, 17.54], [-3.86, 1.81, 18.85], [-5.12, 0.9, 18.78], [-5.13, 3.58, 20.03], [-3.86, 2.77, 20.08], [-2.55, 3.42, 7.55], [-1.28, 2.76, 7.33], [-1.28, 1.8, 8.56], [-2.55, 0.92, 8.57], [-2.55, 3.61, 9.9], [-1.28, 2.71, 9.88], [-1.28, 1.81, 11.15], [-2.55, 0.9, 11.15], [-2.55, 3.61, 12.43], [-1.28, 2.71, 12.43], [-1.28, 1.81, 13.7], [-2.55, 0.9, 13.7], [-2.55, 0.0, 14.98], [-1.28, 2.71, 14.98], [-1.28, 1.81, 16.26], [-2.55, 0.9, 16.26], [-2.56, 0.0, 17.54], [-1.28, 2.72, 17.55], [-1.27, 1.82, 18.85], [-2.56, 0.95, 18.87], [-2.61, 3.54, 20.0], [-1.27, 2.81, 20.1], [-0.0, 3.42, 7.55], [-14.04, 2.76, 7.33], [-14.04, 1.8, 8.56], [-0.0, 0.92, 8.57], [-15.32, 3.61, 9.9], [-14.04, 2.71, 9.88], [-14.04, 1.81, 11.15], [-15.32, 0.9, 11.15], [0.0, 3.61, 12.43], [-14.04, 2.71, 12.43], [-14.04, 1.81, 13.7], [-15.32, 0.9, 13.7], [-15.32, 0.0, 14.98], [-14.04, 2.71, 14.98], [-14.04, 1.81, 16.26], [0.0, 0.9, 16.26], [-15.32, 0.0, 17.53], [-14.04, 2.73, 17.51], [-14.02, 1.83, 18.74], [-15.3, 0.93, 18.81], [-15.26, 0.01, 20.07], [-14.0, 2.73, 19.99], [-3.02, 3.07, 33.06], [-14.81, 3.07, 32.67], [-4.6, 1.26, 32.01], [-1.37, 1.26, 31.79], [-14.08, 1.26, 31.19], [-3.22, 3.07, 30.75], [-0.97, 3.07, 29.98], [-5.56, 1.27, 29.57], [-2.98, 1.26, 28.91], [-14.99, 1.26, 28.64], [-4.77, 3.07, 28.03], [-1.64, 3.07, 27.66], [-14.71, 3.07, 26.84], [-3.97, 1.27, 26.43], [-1.4, 1.24, 25.81], [-13.35, 1.23, 25.48], [-3.15, 3.06, 24.87], [-15.27, 2.98, 24.63], [-5.42, 1.37, 23.69], [-2.43, 1.23, 23.21], [-15.22, 1.11, 23.0], [-4.12, 3.15, 22.28], [-1.42, 2.94, 21.94], [-13.8, 1.48, 21.24], [-10.67, 1.26, 33.06], [-7.15, 1.26, 32.67], [-12.26, 3.07, 32.01], [-9.03, 3.07, 31.79], [-6.42, 3.07, 31.19], [-10.88, 1.26, 30.75], [-8.63, 1.26, 29.98], [-13.21, 3.07, 29.57], [-10.64, 3.07, 28.91], [-7.33, 3.07, 28.64], [-12.43, 1.27, 28.03], [-9.3, 1.27, 27.66], [-7.05, 1.26, 26.84], [-11.6, 3.05, 26.38], [-9.01, 3.09, 25.81], [-5.72, 3.1, 25.55], [-10.77, 1.26, 24.79], [-7.66, 1.35, 24.56], [-13.21, 2.94, 23.33], [-9.88, 3.05, 23.23], [-7.33, 3.28, 22.84], [-11.57, 1.17, 22.21], [-8.99, 1.4, 21.58], [-5.99, 1.43, 21.43]], "largest_force_eV_per_A": 0.169}, "notes_on_the_results": {"warnings": ["The joined cell has rearranged, moving an atom of Si in TiSi₂ by 1.6 Å, and another search could end elsewhere."]}, "run_times": ["structure search with the learned potential PET-MAD and D3 (180 atoms): 736 s on 16 vCPUs (AMD EPYC).", "r²SCAN+rVV10 potentials and edges of a bulk crystal in our DFT code (2 atoms): 5 s on 16 vCPUs (AMD EPYC).", "HSE06 band edges of a bulk crystal in our DFT code (2 atoms): 6 s on 16 vCPUs (AMD EPYC).", "r²SCAN+rVV10 relaxation of a slab in our DFT code, 4 runs (48 to 180 atoms): 66 to 1,221 s each on 16 vCPUs (AMD EPYC, Intel Xeon).", "r²SCAN+rVV10 single point of a slab in our DFT code, 3 runs (48 to 180 atoms): 21 to 249 s each on 16 vCPUs (AMD EPYC, Intel Xeon)."]}